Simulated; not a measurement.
{"series": "Slip in zinc-blende BAs", "what_changes": "the fault or slip", "about": "These values are gathered from the members' own records, and the series may have further members that aren't given here. A pair of members is compared in the methods that have both. The methods disagree on it if two put it in opposite orders, each by more than any stated margin, and it's otherwise too close to tell if one is within that margin. Signs are counted likewise. A percentage is null where the mean size is within the margin. Agreement between methods doesn't show that they're right.", "quantities": [{"quantity": "the highest energy on the straight path, in mJ/m²", "methods_and_checks": ["r²SCAN relaxed a member in the DFT code, with plane waves and PAW, and any other functional is a single point on that structure, scaled to its own volume but for HSE06 and TASK. The energy of slip hasn't been checked against measurements."], "members": [{"member": "slip by 1/2[1 -1 0] on (1 1 0)", "note": "On the straight path the crystal came apart at 0.50 of the vector, so the energy there is that of two constrained faces, and no barrier to slip.", "r2SCAN": 3908.0, "HSE06": 4138.0, "PBEsol": 4070.0, "LDA": 4294.0}, {"member": "slip by 1/2[1 -1 0] on (1 1 1), in the glide set", "r2SCAN": 6200.0, "HSE06": 6566.0, "PBEsol": 5990.0, "LDA": 6183.0}, {"member": "slip by 1/2[1 -1 0] on (1 1 1), in the shuffle set", "r2SCAN": 3134.0, "HSE06": 3365.0, "PBEsol": 2940.0, "LDA": 3037.0}, {"member": "slip by 1/2[1 1 0] on (0 0 1)", "r2SCAN": 5020.0, "HSE06": 5322.0, "PBEsol": 4635.0, "LDA": 4813.0}, {"member": "slip by 1/6[1 1 -2] on (1 1 1), in the glide set", "r2SCAN": 2486.0, "HSE06": 2615.0, "PBEsol": 2378.0, "LDA": 2448.0}, {"member": "slip by 1/6[1 1 -2] on (1 1 1), in the glide set, beside an intrinsic fault, as in twinning", "r2SCAN": 2517.0, "HSE06": 2643.0, "PBEsol": 2397.0, "LDA": 2466.0}], "agreement": {"margin": 5.0, "all methods": {"on_each_member's_sign": {"agree": 6, "disagree": 0}, "on_each_pair's_order": {"agree": 15, "disagree": 0}}, "HSE06 against r2SCAN": {"on_each_member's_sign": {"agree": 6, "disagree": 0}, "on_each_pair's_order": {"agree": 15, "disagree": 0}, "mean_difference": 231.0, "mean_absolute_difference_as_percent_of_the_mean_size": 5.9, "mean_absolute_difference_in_changes_between_members_as_percent_of_their_mean_size": 6.4}, "PBEsol against r2SCAN": {"on_each_member's_sign": {"agree": 6, "disagree": 0}, "on_each_pair's_order": {"agree": 15, "disagree": 0}, "mean_difference": -142.0, "mean_absolute_difference_as_percent_of_the_mean_size": 5.1, "mean_absolute_difference_in_changes_between_members_as_percent_of_their_mean_size": 11.6}, "LDA against r2SCAN": {"on_each_member's_sign": {"agree": 6, "disagree": 0}, "on_each_pair's_order": {"agree": 15, "disagree": 0}, "mean_difference": -4.0, "mean_absolute_difference_as_percent_of_the_mean_size": 3.4, "mean_absolute_difference_in_changes_between_members_as_percent_of_their_mean_size": 12.0}}}, {"quantity": "the highest energy on the path that relaxes sideways, in mJ/m²", "methods_and_checks": ["r²SCAN relaxed a member in the DFT code, with plane waves and PAW, and any other functional is a single point on that structure, scaled to its own volume but for HSE06 and TASK. The energy of slip hasn't been checked against measurements."], "members": [{"member": "slip by 1/2[1 -1 0] on (1 1 1), in the glide set", "r2SCAN": 2486.0, "HSE06": 2614.0, "PBEsol": 2378.0, "LDA": 2448.0}, {"member": "slip by 1/2[1 -1 0] on (1 1 1), in the shuffle set", "r2SCAN": 2962.0, "HSE06": 3174.0, "PBEsol": 2732.0, "LDA": 2818.0}], "agreement": {"margin": 5.0, "all methods": {"on_each_member's_sign": {"agree": 2, "disagree": 0}, "on_each_pair's_order": {"agree": 1, "disagree": 0}}, "HSE06 against r2SCAN": {"on_each_member's_sign": {"agree": 2, "disagree": 0}, "on_each_pair's_order": {"agree": 1, "disagree": 0}, "mean_difference": 170.0, "mean_absolute_difference_as_percent_of_the_mean_size": 6.2, "mean_absolute_difference_in_changes_between_members_as_percent_of_their_mean_size": 17.6}, "PBEsol against r2SCAN": {"on_each_member's_sign": {"agree": 2, "disagree": 0}, "on_each_pair's_order": {"agree": 1, "disagree": 0}, "mean_difference": -169.0, "mean_absolute_difference_as_percent_of_the_mean_size": 6.2, "mean_absolute_difference_in_changes_between_members_as_percent_of_their_mean_size": 25.6}, "LDA against r2SCAN": {"on_each_member's_sign": {"agree": 2, "disagree": 0}, "on_each_pair's_order": {"agree": 1, "disagree": 0}, "mean_difference": -91.0, "mean_absolute_difference_as_percent_of_the_mean_size": 3.3, "mean_absolute_difference_in_changes_between_members_as_percent_of_their_mean_size": 22.3}}}]}